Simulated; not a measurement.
{"material": "I4₁/amd Sn(100) on Pnma LaBO₃(011)", "family": "metals on semiconductors and insulators", "design": {"substrate": "LaBO3", "film": "Sn", "fit": 1}, "method": "One abrupt interface between two stoichiometric slabs in vacuum, at 0 K, with the film strained to the substrate. Indices are on the axes of each space group's standard setting. Each crystal was relaxed beforehand in r²SCAN+rVV10 in VASP. The learned potential PET-MAD ranked its faces and endings, and with D3 chose the arrangement, and but for magnetic metals and some other magnets set the film's thinning and inner displacements and each slab's far face, which DFT holds as they are. r²SCAN+rVV10 in our DFT code (PAW, 480 eV, dipole correction) relaxed up to 6 Å on each side of the interface, and the same atoms of each slab alone, for up to three pairs of endings. The values are those of the pair with the highest work of separation less the cost of its two cuts, which is the potential's less what the bare slabs gain in DFT. Band edges are those of the unstrained bulk crystals in HSE06, plus any spin–orbit shift from r²SCAN in VASP, lined up by the atoms' potentials in each slab's middle, and followed to the interface along any field there.", "check_against_measurements": {"summary": "The barriers were compared with published measurements on 249 pairs, whatever face was measured and with a pair's two barriers related by its measured gap, and were 0.45 eV off for electrons and 0.53 for holes (root mean square), with the largest misses on wide gaps. Their differences between two substrates under one metal beat predicting none, though for electrons only narrowly without the gaps of over 5 eV, but those between two metals on one substrate didn't: they were 0.44 eV off against 0.38, though 70% of those measured at 0.2 eV or more had the right sign. The works were compared with those of 62 pairs, mostly from liquid drops on ceramics or glass and then raised by 28% (the median by which the solid metals' calculated surface energies exceed their liquids' measured surface tensions), and were 0.76 J/m² too high on average, most of all on nitrides, SiC and diamond, and their differences were worse than predicting none (1.04 against 0.54 J/m²). The dipole is unchecked. Where two metals' barriers were calculated to differ by 0.65 eV or more, the measured difference was typically a third of that, so a ranking of metals is the calculation's, and may not hold in real contacts. The 25 electron barriers that were calculated at 0.6 eV or less, with 1.5 eV or more for holes, were 0.5 eV too low on average. About a fifth of the library was added after this comparison: most of its magnets, ordered alloys and semimetals, every crystal of over 24 atoms, and those with Pr, Nd or a noble gas. Eleven electron barriers with those metals, seven of them Cr's, were then 0.77 eV off, or 0.43 without Cr on BN, which was 2.2 eV too low. Three more were stopped unfinished.", "properties": {"electron barrier": {"bar": "missed, with an error in a change of substrate of 0.63 eV, against a bar of 0.40 and 1.31 for predicting no change", "least_change_taken_as_resolved": "0.65 eV"}, "hole barrier": {"bar": "missed, with an error in a change of substrate of 0.80 eV, against a bar of 0.40 and 1.71 for predicting no change", "least_change_taken_as_resolved": "0.8 eV"}}, "failed": {"a barrier's change between two metals on one substrate": "an error of 0.44 eV, against a bar of 0.40 and 0.38 for predicting no change", "work of separation": "an error in a change of 1.04 J/m², against a bar of 0.45 and 0.54 for predicting no change"}}, "known_limit": "Against measurements of liquid metals on crystals with a gap, this method's works of separation did worse than predicting no change. They are those of ideal, clean faces, and can be many times the measured ones, above all on diamond, SiC and nitrides.", "warnings": ["Nothing tests whether the two crystals would react, or whether this interface could be grown. Other faces, endings or oxygen contents can give very different values."], "substrate": {"formula": "LaBO3", "space_group": "Pnma", "lattice_lengths_A": [5.806, 5.108, 8.235], "face": "(011)", "cells_in_the_ending": 1, "outer_planes_before_relaxing": "La₂O₂, O₄ at 0.7 Å, B₄ at 1.5 Å, O₄ at 2.2 Å", "hse06_gap_eV": 6.73, "r2scan_rvv10_gap_without_spin_orbit_coupling_eV": 5.33, "spin_orbit_coupling_included": true, "bare_ionisation_energy_eV": 5.91, "bare_electron_affinity_eV": -0.83}, "film": {"formula": "Sn", "space_group": "I4_1/amd", "lattice_lengths_A": [5.836, 5.836, 3.185], "face": "(100)", "cells_in_the_ending": 1, "outer_planes_before_relaxing": "Sn₂, Sn₂ at 2.9 Å", "note": "The lattice lengths are the unstrained crystal's, and the bare levels the strained film's.", "bare_work_function_eV": 4.08}, "fit": "3 cells of Sn(100) on 1 of LaBO₃(011), with [010] along [100], in 56.3 Å² and 124 atoms; the film is strained by +1.4% and −0.5% in the plane and −0.6% along its normal", "values": {"electron_barrier_eV": 3.68, "hole_barrier_eV": 3.06, "work_of_separation_J_per_m2": 0.46, "shortest_distance_across_A": 2.27, "interface_dipole_eV": 1.23}, "standard_errors": {}, "definitions": {"electron_barrier_eV": "The substrate's conduction edge less the Fermi level.", "hole_barrier_eV": "The Fermi level less the substrate's valence edge.", "work_of_separation_J_per_m2": "The energy to part the interface into two relaxed slabs, with the film still strained.", "shortest_distance_across_A": "The shortest distance between an atom of the substrate and one of the film.", "interface_dipole_eV": "How far joining raises the film's levels against the substrate's, from where a common vacuum level puts them."}, "search": ["the learned potential PET-MAD, with D3's dispersion, relaxed 32 placings, and has a work of separation of 0.45 J/m² for this one", "LaBO₃ ends, before relaxing and in one cell of its face, in La₂O₂, O₄ at 0.7 Å, B₄ at 1.5 Å, O₄ at 2.2 Å", "Sn ends, before relaxing and in one cell of its face, in Sn₂, Sn₂ at 2.9 Å"], "other_endings": [], "bonding": "shortest distance across 2.27 Å (Sn–O, the film's atom first); contacts within 1.17 times their covalent radii and 0.7 Å of both atoms' shortest: Sn–O 1.8 per nm² at 2.27 Å, Sn–La 8.9 per nm² at 3.54–3.90 Å", "structure": {"cell_A": [[5.806, 0.0, 0.0], [0.0, 9.691, 0.0], [0.0, 0.0, 44.8]], "symbols": "La La O O O O O O B B B B O O O O O O La La La La O O O O O O B B B B O O O O O O La La La La O O O O O O B B B B O O O O O O La La La La O O O O O O B B B B O O O O O O La La La La O O O O O O B B B B O O O O O O La La Sn Sn Sn Sn Sn Sn Sn Sn Sn Sn Sn Sn Sn Sn Sn Sn Sn Sn Sn Sn Sn Sn Sn Sn", "substrate_atoms": 100, "positions_from_the_learned_potential_A": [[1.47, 2.44, 6.75], [1.44, 7.29, 6.75], [0.73, 4.84, 6.58], [2.17, 9.68, 6.58], [3.38, 6.13, 7.32], [5.33, 1.28, 7.32], [3.38, 3.67, 7.35], [5.33, 8.51, 7.35], [3.38, 4.91, 7.94], [5.33, 0.06, 7.94], [2.36, 9.69, 7.92], [0.54, 4.84, 7.92], [2.37, 1.19, 8.63], [0.53, 6.04, 8.63], [2.34, 8.51, 8.66], [0.57, 3.67, 8.66], [5.26, 0.08, 9.33], [3.45, 4.93, 9.33], [4.33, 2.51, 9.42], [4.38, 7.36, 9.42], [1.51, 5.03, 10.86], [1.4, 0.19, 10.86], [0.53, 7.42, 11.0], [2.37, 2.58, 11.0], [3.48, 8.78, 11.55], [5.23, 3.93, 11.55], [3.41, 6.4, 11.63], [5.3, 1.55, 11.63], [3.39, 7.61, 12.27], [5.32, 2.77, 12.27], [2.42, 2.61, 12.37], [0.49, 7.46, 12.37], [2.39, 3.83, 13.01], [0.51, 8.67, 13.01], [2.33, 1.45, 13.09], [0.57, 6.29, 13.09], [5.3, 2.8, 13.65], [3.41, 7.65, 13.65], [4.32, 5.19, 13.77], [4.39, 0.35, 13.77], [1.49, 7.72, 15.21], [1.41, 2.88, 15.21], [0.51, 0.42, 15.33], [2.39, 5.27, 15.33], [3.48, 1.78, 15.89], [5.23, 6.62, 15.89], [3.41, 9.09, 15.97], [5.3, 4.24, 15.97], [3.39, 0.62, 16.61], [5.32, 5.46, 16.61], [2.42, 5.3, 16.71], [0.49, 0.46, 16.71], [2.39, 6.52, 17.35], [0.51, 1.68, 17.35], [2.33, 4.14, 17.43], [0.57, 8.99, 17.43], [5.3, 5.49, 17.99], [3.41, 0.65, 17.99], [4.32, 7.89, 18.11], [4.39, 3.04, 18.11], [1.49, 0.73, 19.55], [1.41, 5.57, 19.55], [0.51, 3.12, 19.68], [2.39, 7.96, 19.68], [3.48, 4.47, 20.23], [5.23, 9.32, 20.23], [3.41, 2.09, 20.31], [5.3, 6.94, 20.31], [3.39, 3.31, 20.95], [5.32, 8.15, 20.95], [2.42, 8.0, 21.05], [0.49, 3.15, 21.05], [2.39, 9.21, 21.69], [0.51, 4.37, 21.69], [2.33, 6.83, 21.77], [0.57, 1.99, 21.77], [5.28, 8.19, 22.33], [3.44, 3.33, 22.32], [4.29, 0.89, 22.48], [4.41, 5.74, 22.45], [1.47, 3.42, 23.91], [1.43, 8.26, 23.91], [0.55, 5.84, 23.98], [2.35, 1.0, 24.0], [3.48, 7.1, 24.58], [5.25, 2.25, 24.69], [3.42, 4.74, 24.62], [5.3, 9.59, 24.74], [3.43, 5.94, 25.3], [5.35, 1.09, 25.41], [2.45, 1.01, 25.4], [0.49, 5.86, 25.38], [2.46, 2.25, 25.99], [0.5, 7.09, 25.96], [2.46, 9.49, 26.03], [0.49, 4.64, 26.0], [5.27, 1.11, 26.8], [3.6, 5.95, 26.66], [4.3, 3.57, 26.61], [4.36, 8.26, 26.62], [0.07, 9.08, 38.22], [2.98, 6.69, 38.22], [2.98, 7.52, 35.35], [0.09, 8.23, 35.35], [0.08, 9.21, 32.44], [2.99, 6.44, 32.52], [2.96, 7.7, 29.86], [0.09, 7.92, 29.78], [0.07, 2.62, 38.22], [2.98, 0.23, 38.22], [2.98, 1.06, 35.35], [0.09, 1.77, 35.35], [0.08, 2.57, 32.4], [2.99, 0.05, 32.4], [3.06, 1.42, 29.71], [0.18, 1.15, 28.89], [0.07, 5.85, 38.22], [2.98, 3.46, 38.22], [2.98, 4.29, 35.35], [0.09, 5.0, 35.35], [0.08, 5.9, 32.48], [2.99, 3.26, 32.47], [2.95, 4.62, 29.77], [0.08, 4.2, 29.82]], "relaxed_positions_A": [[1.47, 2.44, 6.75], [1.44, 7.29, 6.75], [0.73, 4.84, 6.58], [2.17, 9.68, 6.58], [3.38, 6.13, 7.32], [5.33, 1.28, 7.32], [3.38, 3.67, 7.35], [5.33, 8.51, 7.35], [3.38, 4.91, 7.94], [5.33, 0.06, 7.94], [2.36, 9.69, 7.92], [0.54, 4.84, 7.92], [2.37, 1.19, 8.63], [0.53, 6.04, 8.63], [2.34, 8.51, 8.66], [0.57, 3.67, 8.66], [5.26, 0.08, 9.33], [3.45, 4.93, 9.33], [4.33, 2.51, 9.42], [4.38, 7.36, 9.42], [1.51, 5.03, 10.86], [1.4, 0.19, 10.86], [0.53, 7.42, 11.0], [2.37, 2.58, 11.0], [3.48, 8.78, 11.55], [5.23, 3.93, 11.55], [3.41, 6.4, 11.63], [5.3, 1.55, 11.63], [3.39, 7.61, 12.27], [5.32, 2.77, 12.27], [2.42, 2.61, 12.37], [0.49, 7.46, 12.37], [2.39, 3.83, 13.01], [0.51, 8.67, 13.01], [2.33, 1.45, 13.09], [0.57, 6.29, 13.09], [5.3, 2.8, 13.65], [3.41, 7.65, 13.65], [4.32, 5.19, 13.77], [4.39, 0.35, 13.77], [1.49, 7.72, 15.21], [1.41, 2.88, 15.21], [0.51, 0.42, 15.33], [2.39, 5.27, 15.33], [3.48, 1.78, 15.89], [5.23, 6.62, 15.89], [3.41, 9.09, 15.97], [5.3, 4.24, 15.97], [3.39, 0.62, 16.61], [5.32, 5.46, 16.61], [2.42, 5.3, 16.71], [0.49, 0.46, 16.71], [2.39, 6.52, 17.35], [0.51, 1.68, 17.35], [2.33, 4.14, 17.43], [0.57, 8.99, 17.43], [5.3, 5.49, 17.99], [3.41, 0.65, 17.99], [4.32, 7.89, 18.11], [4.39, 3.04, 18.11], [1.49, 0.73, 19.55], [1.41, 5.57, 19.55], [0.51, 3.12, 19.68], [2.39, 7.96, 19.68], [3.48, 4.47, 20.23], [5.23, 9.32, 20.23], [3.41, 2.09, 20.31], [5.3, 6.94, 20.31], [3.39, 3.31, 20.95], [5.32, 8.15, 20.95], [2.42, 8.0, 21.05], [0.49, 3.15, 21.05], [2.39, 9.21, 21.69], [0.51, 4.37, 21.69], [2.33, 6.83, 21.77], [0.57, 1.99, 21.77], [5.28, 8.19, 22.33], [3.44, 3.34, 22.33], [4.29, 0.89, 22.46], [4.41, 5.73, 22.44], [1.47, 3.41, 23.9], [1.42, 8.25, 23.9], [0.54, 5.82, 23.99], [2.37, 0.98, 24.01], [3.48, 7.11, 24.57], [5.25, 2.26, 24.69], [3.41, 4.74, 24.62], [5.31, 9.6, 24.74], [3.43, 5.94, 25.3], [5.34, 1.1, 25.41], [2.44, 1.01, 25.4], [0.5, 5.85, 25.39], [2.45, 2.25, 25.99], [0.51, 7.1, 25.97], [2.45, 9.5, 26.05], [0.5, 4.64, 26.02], [5.27, 1.12, 26.8], [3.6, 5.95, 26.66], [4.31, 3.57, 26.59], [4.36, 8.26, 26.58], [0.07, 8.98, 38.09], [2.97, 6.59, 38.1], [2.98, 7.42, 35.23], [0.08, 8.13, 35.23], [0.06, 9.12, 32.21], [2.98, 6.35, 32.35], [2.97, 7.9, 29.85], [0.11, 7.57, 29.69], [0.07, 2.52, 38.09], [2.97, 0.13, 38.1], [2.98, 0.96, 35.23], [0.08, 1.67, 35.23], [0.07, 2.48, 32.25], [2.97, -0.01, 32.3], [2.99, 1.45, 29.6], [0.1, 1.01, 28.98], [0.07, 5.75, 38.09], [2.97, 3.36, 38.1], [2.98, 4.19, 35.23], [0.08, 4.9, 35.23], [0.07, 5.87, 32.3], [2.97, 3.12, 32.3], [2.96, 4.68, 29.75], [0.1, 4.19, 29.79]], "largest_force_eV_per_A": 0.015}, "run_times": ["structure search with the learned potential PET-MAD and D3 (124 atoms): 247 s on 16 vCPUs (Intel Xeon).", "r²SCAN+rVV10 potentials and edges of a bulk crystal in our DFT code (20 atoms): 9 s on 16 vCPUs (AMD EPYC).", "HSE06 band edges of a bulk crystal in our DFT code (20 atoms): 14 s on 16 vCPUs (AMD EPYC).", "r²SCAN+rVV10 relaxation of a slab in our DFT code, 3 runs (24 to 124 atoms): 87 to 1,108 s each on 16 vCPUs (Intel Xeon).", "r²SCAN+rVV10 single point of a slab in our DFT code, 3 runs (24 to 124 atoms): 53 to 257 s each on 16 vCPUs (AMD EPYC, Intel Xeon)."]}